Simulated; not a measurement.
{"formula": "Cs2Be2S3", "space_group": "C2/c", "property": "relaxed structure and formation energy", "method": {"name": "r²SCAN+rVV10", "program": "dft"}, "notes": ["A learned potential took the relaxation's first steps, and DFT finished it. No distortion of lower symmetry was looked for, except any that an order of spins or orbitals brings, so the crystal may be unstable against one.", "The hull is built from a list of measured and predicted phases of these elements, in the same method. Most of those were relaxed by a learned potential and then loosely by DFT, which in a few left the potential's cell as it was.", "A label such as S1 counts that element's sites, in the structure's order.", "The formation energy is relative to bcc Cs, hcp Be and orthorhombic S₈.", "Our list of phases has no other structure of this formula, so none was compared.", "The gap in r²SCAN+rVV10 is typically 20 to 30% too narrow, by our tests."], "values": {"formation_energy_eV_per_atom": -1.317, "energy_above_hull_meV_per_atom": 23, "cohesive_energy_eV_per_atom": 3.97, "band_gap_eV": 3.79, "gap_is_direct": false, "least_direct_gap_eV": 3.87, "density_g_per_cm3": 3.15, "volume_Å3_per_atom": 28.63, "magnetic_order": "none", "dimensions_of_bonding": 3, "is_polar": false, "nearest_neighbours_Å": {"Be–S": 1.99, "Cs–S": 3.49}, "neighbours": {"Cs": "7 S at 3.49 to 3.98 Å and 4 Be at 3.70 to 3.91 Å [3 more S at 4.69 to 4.76 Å]", "Be": "3 S (1 at 1.99, 1 at 2.01 and 1 at 2.02 Å) [BeS₃ trigonal plane]", "S1": "2 Be at 1.99 Å (104° apart) and 4 Cs (2 at 3.52 and 2 at 3.62 Å)", "S2": "2 Be at 2.01 and 2.02 Å (72° apart) and 5 Cs at 3.49 to 3.98 Å"}, "shortest_distances_of_other_pairs_Å": {"Be–Be": 2.36}, "lowest_mixture_of_other_formulas": [{"formula": "Cs2Be3S4", "space_group": "Ibam", "share_of_atoms": 0.643, "formation_energy_eV_per_atom": -1.323, "structure_is_by_analogy": true}, {"formula": "Cs2BeS2", "space_group": "P2_1/c", "share_of_atoms": 0.357, "formation_energy_eV_per_atom": -1.37, "structure_is_by_analogy": true}], "energy_above_that_mixture_meV_per_atom": 23}, "structure": {"cell": {"a": 9.294, "b": 12.795, "c": 6.933, "beta": 103.48}, "sites": [["Cs", "8f", 0.2452, 0.0979, 0.0729], ["Be", "8f", 0.1534, 0.3009, 0.4049], ["S", "4e", 0, 0.3968, 0.25], ["S", "8f", 0.1286, 0.1678, 0.5485]], "relaxed_in": "r²SCAN+rVV10", "before_relaxation": {"source": "a guess, made by putting other elements into another crystal's structure, and relaxing or resizing it with learned potentials", "space_group": "C2/c", "cell": {"a": 9.319, "b": 12.946, "c": 7.016, "beta": 103.22}, "sites": [["Cs", "8f", 0.244, 0.0965, 0.0655], ["Be", "8f", 0.1533, 0.3005, 0.4044], ["S", "4e", 0, 0.3943, 0.25], ["S", "8f", 0.1296, 0.1664, 0.5405]]}}, "notes_on_the_results": {"notes": ["Through its 3 S, Be shares an edge with 1 Be, and a corner with 1 Be (Be–S–Be 104°). That count leaves out Cs.", "The relaxed crystal is itself among the listed phases, one built by analogy with a form of Cs₂Au₂Se₃.", "No moments survive from a start with parallel spins.", "The band gap is indirect, from the zone-boundary point k = (0, 1, 0) to a point near k = (0.08, 1, −0.28). At their nearest, the two edges' k-points lie 0.26 Å⁻¹ apart. The least direct gap lies at the zone-boundary point k = (0, 1, 0). Here k is in the reciprocal axes of the conventional cell."], "on_the_method": {"known_error": "On compounds with a large volume per atom in our tests, it missed measured formation enthalpies by 0.06 eV per atom and volumes by 1.7% on average. Its competing phases and elements may have used any of our builds. Put on one zero, their energies agreed within 0.13 meV per atom in nine of ten, but about one magnetic run in fifty ended in another state."}}, "run_times": {"relaxation_and_ground_state": ["The learned potential PET-MAD, first guess at the structure, which DFT may not use (14 atoms): 9 s on 4 vCPUs (Intel Xeon).", "r²SCAN+rVV10 single point (14 atoms, 24 k-points, spin-polarised): 9 s on 4 vCPUs (AMD EPYC).", "r²SCAN+rVV10 single point (14 atoms, 96 k-points): 17 s on 16 vCPUs (AMD EPYC).", "r²SCAN+rVV10 relaxation (14 atoms, 24 k-points, 6 steps): 8 s on 16 vCPUs (AMD EPYC).", "r²SCAN+rVV10 single point with band energies (14 atoms, 24 k-points, bands at 68 k-points): 9 s on 16 vCPUs (Intel Xeon).", "r²SCAN+rVV10 single point with band energies, 2 runs (14 atoms, 24 k-points): 16 s (bands at 10 k-points) and 17 s (bands at 16 k-points) on 4 vCPUs (Intel Xeon).", "Together these used 12 vCPU-minutes."]}}